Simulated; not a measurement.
{"material": "P4₂/mnm GeO₂(100) on P6₃/mmc MoSe₂(0001)", "family": "junctions of semiconductors and insulators", "design": {"substrate": "MoSe2", "film": "GeO2", "fit": 1}, "method": "One abrupt interface between two stoichiometric slabs in vacuum, at 0 K, with the film strained to the substrate. Each crystal was relaxed beforehand in r²SCAN+rVV10 in VASP. The learned potential PET-MAD ranked its faces and endings, and with D3 chose the arrangement, and but for a ferromagnet set the film's thinning and inner displacements and each slab's far face, which DFT holds as they are. r²SCAN+rVV10 in our DFT code (PAW, 480 eV, dipole correction) relaxed up to 6 Å on each side of the interface, and the same atoms of each slab alone, for up to three pairs of endings. The values are those of the pair with the highest work of separation less what its two cuts cost in the potential. Band edges are those of the unstrained bulk crystals in HSE06, plus any spin–orbit shift from r²SCAN in VASP, lined up by the atoms' potentials in each slab's middle, and followed to the interface along any field there.", "check_against_measurements": {"summary": "The valence offsets were compared with published measurements on 103 pairs, whatever face was measured, and the conduction offsets on 40, many of them derived from measured gaps. They were 0.91 and 0.93 eV off (root mean square). Half of the valence offsets were within 0.38 eV, but 19 missed by over 1 eV, and the worst by 3.9 eV. Sorted afterwards, those with a face that is said to be made neutral by a partly filled plane, or with a warning of a field, did no better than predicting no change, and those with a gap of over 6 eV were about 1.2 eV off. The work and the dipole are unchecked. About a fifth of the library was added after this comparison: most of its magnets, ordered alloys and semimetals, every crystal of over 24 atoms, and those with Pr, Nd or a noble gas.", "properties": {"valence offset": {"bar": "missed, with a mean error in a change of 0.92 eV, against a bar of 0.35 and 1.76 for predicting no change", "least_change_taken_as_resolved": "0.95 eV"}, "conduction offset": {"bar": "missed, with a mean error in a change of 0.70 eV, against a bar of 0.35 and 1.42 for predicting no change", "least_change_taken_as_resolved": "0.95 eV"}}}, "warnings": ["Nothing tests whether the two crystals would react, or whether this interface could be grown. Other faces, endings or oxygen contents can give very different values."], "caution": "Some of these results are doubtful; see the notes after them.", "substrate": {"formula": "MoSe2", "space_group": "P6_3/mmc", "lattice_lengths_A": [3.31, 3.31, 13.126], "face": "(0001)", "cells_in_the_ending": 1, "outer_planes_before_relaxing": "Se, Mo at 1.7 Å", "hse06_gap_eV": 1.4, "spin_orbit_coupling_included": true, "bare_ionisation_energy_eV": 5.4, "bare_electron_affinity_eV": 3.99}, "film": {"formula": "GeO2", "space_group": "P4_2/mnm", "lattice_lengths_A": [4.4, 4.4, 2.875], "face": "(100)", "cells_in_the_ending": 1, "outer_planes_before_relaxing": "O, Ge at 0.9 Å, O at 1.7 Å, O at 2.2 Å", "hse06_gap_eV": 3.75, "spin_orbit_coupling_included": true, "bare_ionisation_energy_eV": 9.66, "bare_electron_affinity_eV": 5.91}, "fit": "6 cells of GeO₂(100) on 8 of MoSe₂(0001), with [001] along [1-100], in 75.9 Å² and 240 atoms; the film is strained by +0.3% and −0.3% in the plane and +0.0% along its normal", "values": {"valence_offset_eV": -3.78, "conduction_offset_eV": -1.43, "work_of_separation_J_per_m2": 0.32, "shortest_distance_across_A": 3.15, "interface_dipole_eV": 0.48, "alignment": "a broken gap (type III), with the lower conduction edge in GeO₂ and the higher valence edge in MoSe₂"}, "standard_errors": {"valence_offset_eV": 0.2, "conduction_offset_eV": 0.2}, "definitions": {"valence_offset_eV": "The film's valence edge less the substrate's.", "conduction_offset_eV": "The film's conduction edge less the substrate's.", "work_of_separation_J_per_m2": "The energy to part the interface into two relaxed slabs, with the film still strained.", "shortest_distance_across_A": "The shortest distance between an atom of the substrate and one of the film.", "interface_dipole_eV": "How far joining raises the film's levels against the substrate's, from where a common vacuum level puts them.", "standard_errors": "Rough allowances for tied endings, a field in a slab or charge in r²SCAN's bands. They aren't statistical, and leave out the method's own error."}, "search": ["the learned potential PET-MAD, with D3's dispersion, relaxed 32 placings, and has a work of separation of 0.48 J/m² for this one", "MoSe₂ ends, before relaxing and in one cell of its face, in Se, Mo at 1.7 Å", "GeO₂ ends, before relaxing and in one cell of its face, in O, Ge at 0.9 Å, O at 1.7 Å, O at 2.2 Å"], "other_endings": [], "bonding": "shortest distance across 3.15 Å (O–Se, the film's atom first); contacts within 1.17 times their covalent radii and 0.7 Å of both atoms' shortest: none", "structure": {"cell_A": [[0.0, 5.733, 0.0], [-13.24, 0.0, 0.0], [0.0, 0.0, 57.6]], "symbols": "Se Mo Se Se Mo Se Se Mo Se Se Mo Se Se Mo Se Se Mo Se Se Mo Se Se Mo Se Se Mo Se Se Mo Se Se Mo Se Se Mo Se Se Mo Se Se Mo Se Se Mo Se Se Mo Se Se Mo Se Se Mo Se Se Mo Se Se Mo Se Se Mo Se Se Mo Se Se Mo Se Se Mo Se Se Mo Se Se Mo Se Se Mo Se Se Mo Se Se Mo Se Se Mo Se Se Mo Se Se Mo Se O Ge O O Ge O O Ge O O Ge O O Ge O O Ge O O Ge O O Ge O O Ge O O Ge O O Ge O O Ge O O Ge O O Ge O O Ge O O Ge O O Ge O O Ge O O Ge O O Ge O O Ge O O Ge O O Ge O O Ge O O Ge O O Ge O O Ge O O Ge O O Ge O O Ge O O Ge O O Ge O O Ge O O Ge O O Ge O O Ge O O Ge O O Ge O O Ge O O Ge O O Ge O O Ge O O Ge O O Ge O O Ge O O Ge O O Ge O O Ge O", "substrate_atoms": 96, "positions_from_the_learned_potential_A": [[-8.27, 0.96, 7.22], [-9.93, 1.91, 8.88], [-8.27, 0.95, 10.53], [-9.93, 1.91, 13.81], [-8.27, 0.96, 15.47], [-9.93, 1.91, 17.13], [-8.27, 0.96, 20.37], [-9.93, 1.91, 22.03], [-8.27, 0.96, 23.69], [-9.94, 5.73, 26.91], [-8.28, 4.77, 28.55], [-9.94, 5.72, 30.2], [-9.93, 3.82, 7.22], [-11.58, 4.78, 8.88], [-9.93, 3.82, 10.53], [-11.58, 4.78, 13.81], [-9.93, 3.82, 15.47], [-11.58, 4.78, 17.13], [-9.93, 3.82, 20.37], [-11.58, 4.78, 22.03], [-9.93, 3.82, 23.69], [-11.59, 2.86, 26.91], [-9.94, 1.9, 28.56], [-11.59, 2.86, 30.22], [-4.96, 0.96, 7.22], [-6.62, 1.91, 8.88], [-4.96, 0.95, 10.53], [-6.62, 1.91, 13.81], [-4.96, 0.96, 15.47], [-6.62, 1.91, 17.13], [-4.96, 0.96, 20.37], [-6.62, 1.91, 22.03], [-4.96, 0.96, 23.69], [-6.62, 5.73, 26.91], [-4.97, 4.77, 28.56], [-6.63, 5.72, 30.21], [-6.62, 3.82, 7.22], [-8.27, 4.78, 8.88], [-6.62, 3.82, 10.53], [-8.27, 4.78, 13.81], [-6.62, 3.82, 15.47], [-8.27, 4.78, 17.13], [-6.62, 3.82, 20.37], [-8.27, 4.78, 22.03], [-6.62, 3.82, 23.69], [-8.28, 2.85, 26.91], [-6.63, 1.9, 28.56], [-8.28, 2.86, 30.22], [-1.65, 0.96, 7.22], [-3.31, 1.91, 8.88], [-1.65, 0.95, 10.53], [-3.31, 1.91, 13.81], [-1.66, 0.96, 15.47], [-3.31, 1.91, 17.13], [-1.66, 0.96, 20.37], [-3.31, 1.91, 22.03], [-1.66, 0.96, 23.69], [-3.32, 5.72, 26.91], [-1.66, 4.77, 28.56], [-3.31, 5.73, 30.23], [-3.31, 3.82, 7.22], [-4.96, 4.78, 8.88], [-3.31, 3.82, 10.53], [-4.96, 4.78, 13.81], [-3.31, 3.82, 15.47], [-4.96, 4.78, 17.13], [-3.31, 3.82, 20.37], [-4.96, 4.78, 22.03], [-3.31, 3.82, 23.69], [-4.97, 2.86, 26.91], [-3.32, 1.9, 28.56], [-4.97, 2.86, 30.21], [-11.58, 0.96, 7.22], [-13.24, 1.91, 8.88], [-11.58, 0.95, 10.53], [0.0, 1.91, 13.81], [-11.58, 0.96, 15.47], [0.0, 1.91, 17.13], [-11.58, 0.96, 20.37], [0.0, 1.91, 22.03], [-11.58, 0.96, 23.69], [-0.01, 5.72, 26.91], [-11.59, 4.77, 28.56], [-0.0, 5.73, 30.21], [-13.24, 3.82, 7.22], [-1.65, 4.78, 8.88], [-13.24, 3.82, 10.53], [-1.66, 4.78, 13.81], [0.0, 3.82, 15.47], [-1.66, 4.78, 17.13], [0.0, 3.82, 20.37], [-1.66, 4.78, 22.03], [0.0, 3.82, 23.69], [-1.66, 2.86, 26.91], [-0.01, 1.9, 28.56], [-1.66, 2.86, 30.2], [-3.6, 5.71, 50.38], [-3.08, 1.41, 49.4], [-2.01, 5.71, 48.62], [-4.3, 1.41, 48.02], [-5.21, 5.71, 47.2], [-1.65, 1.41, 46.35], [-3.86, 5.71, 45.86], [-3.01, 1.41, 45.0], [-2.17, 5.71, 44.14], [-4.37, 1.41, 43.67], [-5.22, 5.71, 42.8], [-1.65, 1.41, 41.94], [-3.85, 5.71, 41.47], [-3.01, 1.41, 40.61], [-2.17, 5.71, 39.74], [-4.37, 1.41, 39.27], [-5.22, 5.71, 38.41], [-1.64, 1.41, 37.53], [-3.86, 5.71, 37.04], [-3.0, 1.41, 36.21], [-2.09, 5.71, 35.37], [-4.21, 1.41, 34.78], [-5.28, 5.71, 34.02], [-1.38, 1.41, 33.01], [-12.43, 5.71, 50.38], [-11.91, 1.41, 49.4], [-10.83, 5.71, 48.62], [-13.12, 1.41, 48.02], [-0.8, 5.71, 47.2], [-10.48, 1.41, 46.35], [-12.68, 5.71, 45.86], [-11.83, 1.41, 45.0], [-10.99, 5.71, 44.14], [-13.2, 1.41, 43.67], [-0.8, 5.71, 42.8], [-10.47, 1.41, 41.94], [-12.68, 5.71, 41.47], [-11.83, 1.41, 40.61], [-10.99, 5.71, 39.74], [-13.2, 1.41, 39.27], [-0.8, 5.71, 38.41], [-10.47, 1.41, 37.53], [-12.69, 5.71, 37.04], [-11.83, 1.41, 36.21], [-10.92, 5.71, 35.36], [-13.04, 1.41, 34.77], [-0.87, 5.71, 34.02], [-10.2, 1.41, 33.02], [-8.02, 5.71, 50.38], [-7.5, 1.41, 49.4], [-6.42, 5.71, 48.62], [-8.71, 1.41, 48.02], [-9.63, 5.71, 47.2], [-6.07, 1.41, 46.35], [-8.27, 5.71, 45.86], [-7.42, 1.41, 45.0], [-6.58, 5.71, 44.14], [-8.79, 1.41, 43.67], [-9.63, 5.71, 42.8], [-6.06, 1.41, 41.94], [-8.26, 5.71, 41.47], [-7.42, 1.41, 40.61], [-6.58, 5.71, 39.74], [-8.79, 1.41, 39.27], [-9.63, 5.71, 38.41], [-6.06, 1.41, 37.53], [-8.27, 5.71, 37.04], [-7.41, 1.41, 36.21], [-6.51, 5.71, 35.36], [-8.62, 1.41, 34.78], [-9.69, 5.71, 34.02], [-5.78, 1.41, 33.01], [-3.6, 2.84, 50.38], [-3.08, 4.28, 49.4], [-2.01, 2.85, 48.62], [-4.3, 4.28, 48.02], [-5.21, 2.84, 47.2], [-1.65, 4.28, 46.35], [-3.86, 2.84, 45.86], [-3.01, 4.28, 45.0], [-2.17, 2.85, 44.14], [-4.37, 4.28, 43.67], [-5.22, 2.84, 42.8], [-1.65, 4.28, 41.94], [-3.85, 2.84, 41.47], [-3.01, 4.28, 40.61], [-2.17, 2.85, 39.74], [-4.37, 4.28, 39.27], [-5.22, 2.84, 38.41], [-1.64, 4.28, 37.53], [-3.86, 2.85, 37.04], [-3.0, 4.28, 36.21], [-2.09, 2.85, 35.36], [-4.21, 4.28, 34.78], [-5.28, 2.84, 34.02], [-1.38, 4.28, 33.01], [-12.43, 2.84, 50.38], [-11.91, 4.28, 49.4], [-10.83, 2.85, 48.62], [-13.12, 4.28, 48.02], [-0.8, 2.84, 47.2], [-10.48, 4.28, 46.35], [-12.68, 2.84, 45.86], [-11.83, 4.28, 45.0], [-10.99, 2.85, 44.14], [-13.2, 4.28, 43.67], [-0.8, 2.84, 42.8], [-10.47, 4.28, 41.94], [-12.68, 2.84, 41.47], [-11.83, 4.28, 40.61], [-10.99, 2.85, 39.74], [-13.2, 4.28, 39.27], [-0.8, 2.84, 38.41], [-10.47, 4.28, 37.53], [-12.69, 2.84, 37.04], [-11.83, 4.28, 36.21], [-10.92, 2.84, 35.36], [-13.04, 4.28, 34.78], [-0.87, 2.84, 34.02], [-10.2, 4.27, 33.01], [-8.02, 2.84, 50.38], [-7.5, 4.28, 49.4], [-6.42, 2.85, 48.62], [-8.71, 4.28, 48.02], [-9.63, 2.84, 47.2], [-6.07, 4.28, 46.35], [-8.27, 2.84, 45.86], [-7.42, 4.28, 45.0], [-6.58, 2.85, 44.14], [-8.79, 4.28, 43.67], [-9.63, 2.84, 42.8], [-6.06, 4.28, 41.94], [-8.26, 2.84, 41.47], [-7.42, 4.28, 40.61], [-6.58, 2.85, 39.74], [-8.79, 4.28, 39.27], [-9.63, 2.84, 38.41], [-6.06, 4.28, 37.53], [-8.27, 2.85, 37.04], [-7.41, 4.28, 36.21], [-6.51, 2.85, 35.36], [-8.62, 4.28, 34.78], [-9.69, 2.84, 34.02], [-5.79, 4.27, 33.01]], "relaxed_positions_A": [[-8.27, 0.96, 7.22], [-9.93, 1.91, 8.88], [-8.27, 0.95, 10.53], [-9.93, 1.91, 13.81], [-8.27, 0.96, 15.47], [-9.93, 1.91, 17.13], [-8.27, 0.96, 20.37], [-9.93, 1.91, 22.03], [-8.27, 0.96, 23.69], [-9.94, 5.72, 26.96], [-8.28, 4.76, 28.61], [-9.93, 5.72, 30.24], [-9.93, 3.82, 7.22], [-11.58, 4.78, 8.88], [-9.93, 3.82, 10.53], [-11.58, 4.78, 13.81], [-9.93, 3.82, 15.47], [-11.58, 4.78, 17.13], [-9.93, 3.82, 20.37], [-11.58, 4.78, 22.03], [-9.93, 3.82, 23.69], [-11.59, 2.85, 26.96], [-9.94, 1.9, 28.61], [-11.6, 2.85, 30.27], [-4.96, 0.96, 7.22], [-6.62, 1.91, 8.88], [-4.96, 0.95, 10.53], [-6.62, 1.91, 13.81], [-4.96, 0.96, 15.47], [-6.62, 1.91, 17.13], [-4.96, 0.96, 20.37], [-6.62, 1.91, 22.03], [-4.96, 0.96, 23.69], [-6.63, 5.72, 26.96], [-4.97, 4.77, 28.61], [-6.64, 5.72, 30.26], [-6.62, 3.82, 7.22], [-8.27, 4.78, 8.88], [-6.62, 3.82, 10.53], [-8.27, 4.78, 13.81], [-6.62, 3.82, 15.47], [-8.27, 4.78, 17.13], [-6.62, 3.82, 20.37], [-8.27, 4.78, 22.03], [-6.62, 3.82, 23.69], [-8.28, 2.85, 26.96], [-6.63, 1.9, 28.61], [-8.28, 2.85, 30.28], [-1.65, 0.96, 7.22], [-3.31, 1.91, 8.88], [-1.65, 0.95, 10.53], [-3.31, 1.91, 13.81], [-1.66, 0.96, 15.47], [-3.31, 1.91, 17.13], [-1.66, 0.96, 20.37], [-3.31, 1.91, 22.03], [-1.66, 0.96, 23.69], [-3.32, 5.72, 26.96], [-1.66, 4.77, 28.62], [-3.32, 5.72, 30.28], [-3.31, 3.82, 7.22], [-4.96, 4.78, 8.88], [-3.31, 3.82, 10.53], [-4.96, 4.78, 13.81], [-3.31, 3.82, 15.47], [-4.96, 4.78, 17.13], [-3.31, 3.82, 20.37], [-4.96, 4.78, 22.03], [-3.31, 3.82, 23.69], [-4.97, 2.86, 26.96], [-3.32, 1.89, 28.61], [-4.96, 2.85, 30.25], [-11.58, 0.96, 7.22], [-13.24, 1.91, 8.88], [-11.58, 0.95, 10.53], [0.0, 1.91, 13.81], [-11.58, 0.96, 15.47], [0.0, 1.91, 17.13], [-11.58, 0.96, 20.37], [0.0, 1.91, 22.03], [-11.58, 0.96, 23.69], [-0.01, 5.72, 26.96], [-11.59, 4.76, 28.61], [-0.0, 5.72, 30.27], [-13.24, 3.82, 7.22], [-1.65, 4.78, 8.88], [-13.24, 3.82, 10.53], [-1.66, 4.78, 13.81], [0.0, 3.82, 15.47], [-1.66, 4.78, 17.13], [0.0, 3.82, 20.37], [-1.66, 4.78, 22.03], [0.0, 3.82, 23.69], [-1.66, 2.86, 26.95], [-0.01, 1.9, 28.61], [-1.67, 2.85, 30.25], [-3.58, 5.71, 50.37], [-3.06, 1.41, 49.39], [-1.99, 5.71, 48.61], [-4.28, 1.41, 48.01], [-5.19, 5.71, 47.19], [-1.63, 1.41, 46.34], [-3.84, 5.71, 45.85], [-2.99, 1.41, 44.99], [-2.15, 5.72, 44.13], [-4.35, 1.42, 43.66], [-5.2, 5.71, 42.79], [-1.62, 1.41, 41.93], [-3.83, 5.71, 41.46], [-2.99, 1.41, 40.6], [-2.15, 5.72, 39.73], [-4.35, 1.42, 39.26], [-5.2, 5.71, 38.4], [-1.64, 1.41, 37.54], [-3.84, 5.72, 37.05], [-2.98, 1.41, 36.2], [-2.06, 5.72, 35.38], [-4.19, 1.41, 34.77], [-5.27, 5.71, 34.01], [-1.4, 1.41, 33.04], [-12.41, 5.71, 50.37], [-11.89, 1.41, 49.39], [-10.81, 5.71, 48.61], [-13.1, 1.41, 48.01], [-0.78, 5.71, 47.19], [-10.46, 1.41, 46.34], [-12.66, 5.71, 45.85], [-11.81, 1.41, 44.99], [-10.97, 5.72, 44.13], [-13.18, 1.42, 43.66], [-0.78, 5.71, 42.79], [-10.45, 1.41, 41.93], [-12.66, 5.71, 41.46], [-11.81, 1.41, 40.6], [-10.97, 5.72, 39.73], [-13.18, 1.42, 39.26], [-0.78, 5.71, 38.4], [-10.46, 1.41, 37.54], [-12.67, 5.71, 37.05], [-11.81, 1.41, 36.2], [-10.89, 5.71, 35.38], [-13.02, 1.42, 34.77], [-0.85, 5.71, 34.0], [-10.23, 1.41, 33.04], [-8.0, 5.71, 50.37], [-7.48, 1.41, 49.39], [-6.4, 5.71, 48.61], [-8.69, 1.41, 48.01], [-9.61, 5.71, 47.19], [-6.05, 1.41, 46.34], [-8.25, 5.71, 45.85], [-7.4, 1.41, 44.99], [-6.56, 5.72, 44.13], [-8.76, 1.42, 43.66], [-9.61, 5.71, 42.79], [-6.04, 1.41, 41.93], [-8.24, 5.71, 41.46], [-7.4, 1.41, 40.6], [-6.56, 5.72, 39.73], [-8.76, 1.42, 39.26], [-9.61, 5.71, 38.4], [-6.04, 1.41, 37.54], [-8.26, 5.71, 37.05], [-7.4, 1.41, 36.2], [-6.48, 5.71, 35.38], [-8.61, 1.41, 34.77], [-9.68, 5.71, 34.0], [-5.81, 1.41, 33.04], [-3.58, 2.84, 50.37], [-3.06, 4.28, 49.39], [-1.99, 2.85, 48.61], [-4.28, 4.28, 48.01], [-5.19, 2.84, 47.19], [-1.63, 4.28, 46.34], [-3.84, 2.85, 45.85], [-2.99, 4.28, 44.99], [-2.15, 2.85, 44.13], [-4.35, 4.28, 43.66], [-5.2, 2.84, 42.79], [-1.62, 4.28, 41.93], [-3.83, 2.84, 41.46], [-2.99, 4.28, 40.6], [-2.15, 2.85, 39.73], [-4.35, 4.28, 39.26], [-5.2, 2.84, 38.4], [-1.64, 4.28, 37.54], [-3.84, 2.85, 37.05], [-2.98, 4.28, 36.2], [-2.07, 2.85, 35.38], [-4.19, 4.27, 34.77], [-5.27, 2.84, 34.0], [-1.4, 4.29, 33.04], [-12.41, 2.84, 50.37], [-11.89, 4.28, 49.39], [-10.81, 2.85, 48.61], [-13.1, 4.28, 48.01], [-0.78, 2.84, 47.19], [-10.46, 4.28, 46.34], [-12.66, 2.85, 45.85], [-11.81, 4.28, 44.99], [-10.97, 2.85, 44.13], [-13.18, 4.28, 43.66], [-0.78, 2.84, 42.79], [-10.45, 4.28, 41.93], [-12.66, 2.84, 41.46], [-11.81, 4.28, 40.6], [-10.97, 2.85, 39.73], [-13.18, 4.28, 39.26], [-0.78, 2.84, 38.4], [-10.47, 4.28, 37.55], [-12.66, 2.84, 37.05], [-11.81, 4.28, 36.2], [-10.9, 2.85, 35.38], [-13.02, 4.28, 34.78], [-0.86, 2.85, 34.0], [-10.22, 4.28, 33.03], [-8.0, 2.84, 50.37], [-7.48, 4.28, 49.39], [-6.4, 2.85, 48.61], [-8.69, 4.28, 48.01], [-9.61, 2.84, 47.19], [-6.05, 4.28, 46.34], [-8.25, 2.85, 45.85], [-7.4, 4.28, 44.99], [-6.56, 2.85, 44.13], [-8.76, 4.28, 43.66], [-9.61, 2.84, 42.79], [-6.04, 4.28, 41.93], [-8.24, 2.84, 41.46], [-7.4, 4.28, 40.6], [-6.56, 2.85, 39.73], [-8.76, 4.28, 39.26], [-9.61, 2.84, 38.4], [-6.05, 4.28, 37.54], [-8.26, 2.84, 37.04], [-7.4, 4.28, 36.2], [-6.48, 2.84, 35.38], [-8.61, 4.27, 34.77], [-9.68, 2.84, 34.0], [-5.81, 4.28, 33.04]], "largest_force_eV_per_A": 0.151}, "notes_on_the_results": {"warnings": ["In r²SCAN's narrower gaps the two crystals' bands overlap, so charge that passes between them may make the offsets too small.", "The interface has rearranged, moving an atom of Se in MoSe₂ by 1.9 Å. The work includes that, and another search could end elsewhere."]}, "run_times": ["structure search with the learned potential PET-MAD and D3 (240 atoms): 941 s on 16 vCPUs (Intel Xeon).", "r²SCAN+rVV10 potentials and edges of a bulk crystal in our DFT code, 2 runs (6 atoms): 4 to 5 s each on 16 vCPUs (AMD EPYC).", "HSE06 band edges of a bulk crystal in our DFT code, 2 runs (6 atoms): 5 to 9 s each on 16 vCPUs (AMD EPYC).", "r²SCAN+rVV10 relaxation of a slab in our DFT code, 3 runs (96 to 240 atoms): 72 to 2,176 s each on 16 vCPUs (AMD EPYC, Intel Xeon).", "r²SCAN+rVV10 single point of a slab in our DFT code, 3 runs (96 to 240 atoms): 72 to 593 s each on 16 vCPUs (AMD EPYC)."]}